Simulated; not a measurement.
{"series": "Pairs of N on a site of O with a defect on a site of La in hexagonal La2O3, at the charge +3", "what_changes": "the partner", "about": "These values are gathered from the members' own records, and the series may have further members that aren't given here. A pair of members is compared in the methods that have both. The methods disagree on it if two put it in opposite orders, each by more than any stated margin, and it's otherwise too close to tell if one is within that margin. Signs are counted likewise. A percentage is null where the mean size is within the margin. Agreement between methods doesn't show that they're right.", "quantities": [{"quantity": "the relaxation volume with the Fermi level tied to the conduction band's edge, in Å³", "methods_and_checks": ["Plane-wave PAW DFT, from supercells' stresses, with each method on its own lattice. Against measurements, and as a share of their mean size, HSE06 missed the volumes of 12 dopants in Si, Ge, GaAs and diamond by 20% on average, the pressure shifts of 16 levels in Si, Ge, GaAs and InP by 19%, and the traceless dipoles of 6 defects in Si and diamond by 26%, with every clear sign right. Most of those levels' shifts are largely the band's own. No other host was checked, and so no oxide or nitride."], "members": [{"member": "Ge on a site of La", "note": "This volume probably depends on the supercell.", "HSE06": 9.4, "DD-r²SCAN": 6.7, "r²SCAN": 7.0}, {"member": "Hf on a site of La", "note": "This volume probably depends on the supercell.", "HSE06": 6.8, "DD-r²SCAN": 4.5, "r²SCAN": 4.7}, {"member": "Zr on a site of La", "note": "This volume probably depends on the supercell.", "HSE06": 7.3, "DD-r²SCAN": 5.2, "r²SCAN": 5.5}], "agreement": {"margin": 0.7, "all methods": {"on_each_member's_sign": {"agree": 3, "disagree": 0}, "on_each_pair's_order": {"agree": 2, "disagree": 0, "too_close_to_tell": 1}}, "DD-r²SCAN against HSE06": {"on_each_member's_sign": {"agree": 3, "disagree": 0}, "on_each_pair's_order": {"agree": 2, "disagree": 0, "too_close_to_tell": 1}, "mean_difference": -2.37, "mean_absolute_difference_as_percent_of_the_mean_size": 30.2, "mean_absolute_difference_in_changes_between_members_as_percent_of_their_mean_size": 23.1}, "r²SCAN against HSE06": {"on_each_member's_sign": {"agree": 3, "disagree": 0}, "on_each_pair's_order": {"agree": 2, "disagree": 0, "too_close_to_tell": 1}, "mean_difference": -2.1, "mean_absolute_difference_as_percent_of_the_mean_size": 26.8, "mean_absolute_difference_in_changes_between_members_as_percent_of_their_mean_size": 23.1}}}]}